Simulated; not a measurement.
{"formula": "Sr3NiAs2", "space_group": "Pnma", "property": "plasma frequency and Fermi velocity", "method": {"name": "r²SCAN+rVV10", "program": "The DFT code and BoltzTraP2 26.3.1", "known_error": "In our tests on 28 metals, its plasma frequencies missed the measured ones by 13% in the median and were mostly too high, most of all in the magnets Fe and FeSn, at 1.7 and 2.6 times the measured."}, "notes": ["BoltzTraP2 interpolated the bands from 425 irreducible k-points. The sums over the Fermi surface are at 300 K, without spin–orbit coupling. The plasma frequency is Drude's, unscreened. All electrons are taken to have one mean free path λ, which isn't calculated. Correlations that make electrons heavier are left out."], "caution": "Some of these results are doubtful; see the notes after them.", "structure": {"cell": {"a": 11.997, "b": 4.366, "c": 12.086}, "sites": [["Sr", "4c", 0.0593, 0.25, 0.1241], ["Sr", "4c", 0.2125, 0.25, 0.8029], ["Sr", "4c", 0.3817, 0.25, 0.0537], ["Ni", "4c", 0.1269, 0.25, 0.363], ["As", "4c", 0.2995, 0.25, 0.4851], ["As", "4c", 0.4694, 0.25, 0.8151]], "relaxed_in": "r²SCAN+rVV10", "starting_structure": "a guess, made by putting other elements into a known structure and scaling its cell"}, "values": {"plasma_frequency_eV": 0.3, "rms_fermi_velocity_1e5_m_per_s": 1.35, "resistivity_times_mean_free_path_1e-16_ohm_m2": 814, "lowest_plasma_frequency_eV": 0.14, "highest_plasma_frequency_eV": 0.44, "resistivity_times_mean_free_path_along_best_axis_1e-16_ohm_m2": 395, "resistivity_times_mean_free_path_along_worst_axis_1e-16_ohm_m2": null}, "ground_state": {"method": "r²SCAN+rVV10", "program": "dft", "energy_above_hull_meV_per_atom": 120, "magnetic_order": "none"}, "notes_on_the_results": {"notes": ["The plasma frequency is 0.44 eV along b, 0.25 along c and 0.14 along a, with a root mean square of 0.30. On their own k-mesh, these sums have 0.051 states per eV and atom at the Fermi level.", "The resistivity times λ is 395 × 10⁻¹⁶ Ω m² along b, 1300 along c and 2800 along a, with a harmonic mean of 814. A product of over 999 isn't given as a value, since it is only rough, and the k-mesh's noise can make it far too low.", "A plasma frequency under 0.2 eV may be mostly the k-mesh's noise.", "In this method it has few carriers, whose number rests on a slight overlap of the bands, so these figures are only rough.", "The remaining notes are on the crystal's structure and ground state.", "The ground state's bands, in r²SCAN+rVV10, touch or overlap only slightly, and that functional can close a real gap."]}, "run_times": {"this_property": ["r²SCAN+rVV10 single point with band energies, 7 runs (24 atoms, 84 k-points): from 42 s (bands at 320 k-points) to 3.5 min (bands at 175 k-points) on 16 vCPUs, summing to 13 min.", "BoltzTraP2, band interpolation and Boltzmann transport, 4 runs (24 atoms): from 3 s (11 bands, 32 irreducible k-points) to 5 s (12 bands, 175 irreducible k-points) on 4 vCPUs (Intel Xeon), summing to 15 s.", "Together these used 3.6 vCPU-hours."]}}